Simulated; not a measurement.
{"property": "energy of slip along a plane", "host": "TiSi2", "host_structure": "C54", "slip": "slip by [0 1 0] on (1 0 1)", "series": ["The slip by [0 1 0] on (1 0 1) in C54 crystals", "Slip in C54 TiSi2"], "definition": "It's the generalised stacking-fault energy: the excess over the perfect crystal, for each unit of area, as the crystal above a plane slips on that below. Its highest value is the unstable fault energy, and isn't a dislocation's Peierls barrier. On the straight path the atoms and the cell relax only along the normal. Its second half mirrors its first. On the free path they also relax sideways, at right angles to the vector. No atom relaxes along the vector, and the plane keeps its smallest cell, so a lower route may exist. This slip was chosen for its wide gap and short vector, and needn't be one that the crystal uses. Where the plane has unlike gaps between its layers of atoms, the curve is for one of them, which the structure shows.", "method": "r²SCAN, with plane waves and PAW, in a leaning periodic cell of 42 atoms with no vacuum, and one slip plane in its 21 Å. The learned potential PET-MAD mapped 187 shifts, up to 1.7 Å to either side of the straight path, in each of 2 gaps between atomic planes, and chose the gap. Its lowest route gave the free path's starts. The plane waves faded out smoothly about a cutoff of 360 eV, with Gaussian smearing of 0.2 eV, and energies are taken to zero width. It was relaxed on 7×6×2 k-points, and its energy is on 12×10×2. The DFT code's search for lower electronic states ran on each final structure, on the coarser mesh, and included magnetic ones. PBEsol, RPBE and LDA repeated the highest points as single points on r²SCAN's structures, at 330, 330 and 330 eV. The structures were scaled by 0.996 for PBEsol, 1.011 for RPBE and 0.989 for LDA, which brings the pure host to that functional's own volume. There is no spin–orbit coupling, and no vibration or temperature. Neighbours are listed out to 3.07 Å, or to 1.22 times the nearest one's distance if that is more.", "known_errors": "The energy of slip hasn't been checked against measurements. Cells half as long again moved six curves' tops by 0.3% on average. A search on a wider grid, with about four times the points, found no lower unbroken path for any of 20 curves drawn at random.", "geometry_r2SCAN": {"vector_in_the_printed_cells_ang": [4.778, 0.0, 0.0], "its_length_ang": 4.778, "gap_between_the_atomic_planes_ang": 1.036}, "straight_path": {"highest_energy_mJ_per_m2": {"r2SCAN": 2646, "PBEsol": 2888, "RPBE": 2432, "LDA": 2992}, "agreement": "The methods agree on the sign. They span 560, or 20% of their mean size.", "its_share_of_the_vector": 0.5, "steepest_slope_r2SCAN_GPa": 27.61, "curve_r2SCAN": {"share_of_the_vector": [0.062, 0.125, 0.188, 0.25, 0.312, 0.375, 0.438, 0.5], "energy_mJ_per_m2": [291, 1035, 1735, 2195, 2480, 2606, 2641, 2646], "restoring_stress_GPa": [18.89, 27.55, 18.66, 12.09, 6.4, 2.3, 0.53, 0.0], "expansion_along_the_normal_ang": [0.01, 0.06, 0.15, 0.29, 0.46, 0.61, 0.68, 0.7], "shortest_distance_across_the_plane_ang": ["Si–Si 2.39", "Si–Si 2.37", "Si–Si 2.37", "Si–Si 2.35", "Si–Si 2.32", "Si–Si 2.29", "Si–Si 2.28", "Si–Si 2.28"]}, "at_the_highest_point_r2SCAN": {"on_the_coarser_mesh_mJ_per_m2": 2648, "nearest_inequivalent_atoms": [{"element": "Ti", "height_ang": -4.78, "neighbours_ang": "1 Si at 2.539, 1 Si at 2.550, 1 Si at 2.555, 1 Si at 2.560, 2 Si at 2.731, 2 Si at 2.741, 1 Si at 2.785, 1 Si at 2.790", "bader_charge_e": 1.25}, {"element": "Si", "height_ang": -3.84, "neighbours_ang": "1 Si at 2.510, 1 Si at 2.535, 1 Ti at 2.539, 1 Ti at 2.547, 1 Si at 2.665, 2 Ti at 2.731, 1 Ti at 2.778, 2 Si at 2.804, 1 Si at 3.063", "bader_charge_e": -0.62}, {"element": "Si", "height_ang": -2.77, "neighbours_ang": "1 Si at 2.386, 1 Ti at 2.533, 1 Si at 2.535, 1 Si at 2.548, 1 Ti at 2.560, 2 Ti at 2.725, 1 Ti at 2.790, 2 Si at 2.804", "bader_charge_e": -0.62}, {"element": "Ti", "height_ang": -1.84, "neighbours_ang": "1 Si at 2.497, 1 Si at 2.533, 1 Si at 2.547, 2 Si at 2.691, 2 Si at 2.725, 1 Si at 2.778", "bader_charge_e": 1.25}, {"element": "Si", "height_ang": -1.02, "neighbours_ang": "1 Si at 2.277, 1 Si at 2.386, 1 Ti at 2.497, 1 Si at 2.548, 2 Ti at 2.691, 1 Si at 3.063", "bader_charge_e": -0.64}], "cell_ang": [[4.779, 0.0, 0.0], [0.0, 5.923, 0.0], [0.0, -2.233, 21.419]], "atoms_ang": ["Si 0.000 3.994 0.461", "Si 3.584 1.033 0.461", "Ti 2.389 3.066 1.422", "Ti 1.195 0.104 1.422", "Si 0.000 2.137 2.382", "Si 3.584 5.099 2.382", "Si 2.389 1.137 3.419", "Si 1.195 4.098 3.419", "Ti 0.000 0.208 4.390", "Ti 3.584 3.170 4.390", "Si 2.389 5.203 5.331", "Si 1.195 2.241 5.331", "Si 0.000 4.202 6.405", "Si 3.584 1.241 6.405", "Ti 2.389 3.274 7.330", "Ti 1.195 0.312 7.330", "Si 0.000 2.346 8.150", "Si 3.584 -0.616 8.150", "Si 0.000 1.345 10.196", "Si 3.584 4.307 10.196", "Ti 2.389 0.417 11.016", "Ti 1.195 3.378 11.016", "Si 0.000 -0.512 11.940", "Si 3.584 2.450 11.940", "Si 2.389 4.411 13.015", "Si 1.195 1.449 13.015", "Ti 0.000 3.482 13.956", "Ti 3.584 0.521 13.956", "Si 2.389 2.554 14.926", "Si 1.195 -0.408 14.926", "Si 0.000 1.553 15.964", "Si 3.584 -1.408 15.964", "Ti 2.389 0.625 16.924", "Ti 1.195 3.586 16.924", "Si 0.000 -0.304 17.884", "Si 3.584 2.658 17.884", "Si 2.389 -1.304 18.922", "Si 1.195 1.657 18.922", "Ti 0.000 3.691 19.882", "Ti 3.584 0.729 19.882", "Si 2.389 2.762 20.843", "Si 1.195 -0.199 20.843"]}}, "free_path": "It leapt 2.8 Å sideways between two points, past a ridge that wasn't calculated, so it gives no barrier.", "perfect_crystal_r2SCAN": {"space_group": "Fddd (70)", "unstrained_cell_to_which_the_indices_refer": {"a_ang": 8.228, "b_ang": 4.778, "c_ang": 8.523, "alpha": 90.0, "beta": 90.0, "gamma": 90.0}, "bulk_modulus_at_fixed_shape_and_sites_GPa": 151, "atoms": [{"element": "Si", "neighbours_ang": "2 Si at 2.519, 2 Ti at 2.547, 1 Si at 2.673, 2 Ti at 2.738, 1 Ti at 2.777, 2 Si at 2.790", "bader_charge_e": -0.62}, {"element": "Ti", "neighbours_ang": "4 Si at 2.547, 4 Si at 2.738, 2 Si at 2.777", "bader_charge_e": 1.25}]}, "run_times": ["r²SCAN relaxation of the perfect crystal, in the DFT code (6 atoms): 77 s on 8 vCPUs (AMD EPYC).", "a search of paths of slip on the learned potential PET-MAD (24 atoms): 109 s on 16 vCPUs (AMD EPYC).", "r²SCAN single points of the perfect crystal, in the DFT code (42 atoms): 250 s on 8 vCPUs (AMD EPYC).", "r²SCAN relaxations and single points along a slip, in the DFT code, 24 runs (42 atoms): 125 to 537 s each on 16 vCPUs (AMD EPYC).", "PBEsol search for the perfect crystal's volume, in the DFT code (6 atoms): 32 s on 8 vCPUs (AMD EPYC).", "PBEsol single points on r²SCAN's structures, in the DFT code (42 atoms): 152 s on 16 vCPUs (AMD EPYC).", "RPBE search for the perfect crystal's volume, in the DFT code (6 atoms): 28 s on 8 vCPUs (AMD EPYC).", "RPBE single points on r²SCAN's structures, in the DFT code (42 atoms): 178 s on 16 vCPUs (AMD EPYC).", "LDA search for the perfect crystal's volume, in the DFT code (6 atoms): 19 s on 8 vCPUs (AMD EPYC).", "LDA single points on r²SCAN's structures, in the DFT code (42 atoms): 142 s on 16 vCPUs (AMD EPYC)."]}